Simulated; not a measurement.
{"formula": "Cs4SrSn3Te9", "space_group": "R3", "property": "orbital make-up of the electronic states", "method": {"name": "r²SCAN+rVV10, with Löwdin's projections of the states", "program": "our DFT code", "known_error": "In our tests on 61 crystals, our DFT code and VASP agreed within 0.05 eV on a centre and 1 point on a share nine times in ten, but another choice of orbitals often changes a share by 10 to 60% of itself, and typically moves a centre by 0.1 eV, or by 0.3 for an early metal's d and 0.7 for a metal's p."}, "notes": ["Our DFT code projects the states on free atoms' orbitals, made orthogonal by Löwdin's method, and our own script averages over energy, so counts and shares are approximate.", "A shell's centre is the mean energy of the middle 80% of its filled states, over all its element's atoms, and its marks are the means around their 10% and 90% points. Its count includes its share of the bonds, so a formally empty shell has one too.", "Energies are from the valence-band top, and states are counted down to −17 eV. A shell may have gaps between its marks, so its centre is a mean and needn't be a level. Weight in a distant band can pull a mark far out, and the centre too.", "The shares of the highest filled and the lowest empty state are means over any states that are degenerate with them. Those within 0.3 eV can differ, since a flatter band nearby can outweigh that state.", "The rest of the states lies in shells that aren't named, such as most elements' outer s, or in no orbital, as between the atoms. Most metals' empty p shells aren't projected on, so their neighbours' counts and shares take in part of that weight.", "The empty d shell of Sr is projected on for the shares, and not for the counts.", "The empty d shell of Cs isn't projected on, so the other atoms' shares take in part of that weight.", "The d shell of Sr is wide enough to take in part of the neighbours' states, so its weight in the filled states can be too high.", "These states are calculated without spin–orbit coupling, which would split Cs 5p, Sn 5p and Te 5p.", "The remaining notes are on the crystal's structure and ground state.", "The gap in r²SCAN+rVV10 is typically 20 to 30% too narrow, by our tests."], "values": {"filled_shells": {"Cs 5p": {"electrons_per_atom": 6.0, "centre_eV": -8.35, "lower_mark_eV": -8.7, "upper_mark_eV": -8.2}, "Sn 5s": {"electrons_per_atom": 1.4, "centre_eV": -7.58, "lower_mark_eV": -11.4, "upper_mark_eV": -5.3}, "Sn 5p": {"electrons_per_atom": 2.3, "centre_eV": null, "lower_mark_eV": null, "upper_mark_eV": -1.5}, "Te 5s": {"electrons_per_atom": 1.8, "centre_eV": -10.12, "lower_mark_eV": -11.3, "upper_mark_eV": -6.6}, "Te 5p": {"electrons_per_atom": 4.7, "centre_eV": -1.4, "lower_mark_eV": -3.8, "upper_mark_eV": -0.3}}, "shares_within_0.3_eV_of_the_valence_band_top_percent": {"Te 5p": 93, "Sn 5p": 2, "Sr 4d": 1, "Te 5s": 1, "the rest": 3}, "shares_within_0.3_eV_of_the_conduction_band_bottom_percent": {"Te 5p": 56, "Sn 5s": 27, "Sr 4d": 4, "Sn 5p": 3, "Te 5s": 3, "the rest": 8}, "shares_of_the_highest_filled_state_percent": {"Te 5p": 95, "Sn 5p": 1, "Sr 4d": 1, "the rest": 3}, "shares_of_the_lowest_empty_state_percent": {"Te 5p": 55, "Sn 5s": 27, "Sr 4d": 5, "Sn 5p": 3, "Te 5s": 2, "the rest": 8}}, "structure": {"cell": {"a": 15.466, "c": 10.424}, "sites": [["Cs", "3a", 0, 0, 0], ["Cs", "9b", 0.0067, 0.4455, 0.301], ["Sr", "3a", 0, 0, 0.4497], ["Sn", "9b", 0.0164, 0.5724, 0.9097], ["Te", "9b", 0.0228, 0.1932, 0.2813], ["Te", "9b", 0.0292, 0.5919, 0.6436], ["Te", "9b", 0.1686, 0.1141, 0.6812]], "relaxed_in": "r²SCAN+rVV10", "starting_structure": "a guess, made by putting other elements into another crystal's structure, and relaxing or resizing it with learned potentials"}, "ground_state": {"method": "r²SCAN+rVV10", "program": "our DFT code", "energy_above_hull_meV_per_atom": 0, "magnetic_order": "none"}, "notes_on_the_results": {"notes": ["Part of Sn 5p lies far down, among the s bands, which pull its lower mark down to −10.3 eV, and can pull its centre too, which comes out at −3.94 eV, so neither is given as a value.", "The highest energy at which Cs 5p holds most of the states is −8.12 eV, and the next band begins 1.20 eV above that."]}, "run_times": {"this_property": ["Our DFT code, r²SCAN+rVV10 single point with density of states, 2 runs (17 atoms, 3×3×3 k-mesh, 7×7×7 k-mesh for the density of states): 2.1 to 3.1 min each on 16 vCPUs (Intel Xeon).", "Of these, the runs added for the analysis of the shells (methods run: r²SCAN+rVV10) used 33 vCPU-minutes.", "Of these, the runs added for the analysis of the band edges (methods run: r²SCAN+rVV10) used 50 vCPU-minutes.", "A calculation may also rest on runs that weren't added for it."]}}